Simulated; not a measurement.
{"material": "Pm-3m PbTiO₃(100) on P4/nmm ThOS(001)", "family": "junctions of semiconductors and insulators", "design": {"substrate": "ThOS", "film": "PbTiO3 Pm-3m", "fit": 1}, "method": "One abrupt interface between two stoichiometric slabs in vacuum, at 0 K, with the film strained to the substrate. Indices are on the axes of each space group's standard setting. Each crystal was relaxed beforehand in r²SCAN+rVV10 in VASP. The learned potential PET-MAD ranked its faces and endings, and with D3 chose the arrangement, and but for magnetic metals and some other magnets set the film's thinning and inner displacements and each slab's far face, which DFT holds as they are. r²SCAN+rVV10 in our DFT code (PAW, 480 eV, dipole correction) relaxed up to 6 Å on each side of the interface, and the same atoms of each slab alone, for up to three pairs of endings. The values are those of the pair with the highest work of separation less the cost of its two cuts, which is the potential's less what the bare slabs gain in DFT. Band edges are those of the unstrained bulk crystals in HSE06, plus any spin–orbit shift from r²SCAN in VASP, lined up by the atoms' potentials in each slab's middle, and followed to the interface along any field there.", "check_against_measurements": {"summary": "The valence offsets were compared with published measurements on 103 pairs, whatever face was measured, and the conduction offsets on 40, many of them derived from measured gaps. They were 0.91 and 0.93 eV off (root mean square). Half of the valence offsets were within 0.38 eV, but 19 missed by over 1 eV, and the worst by 3.9 eV. Sorted afterwards, those with a face that is said to be made neutral by a partly filled plane, or with a warning of a field, did no better than predicting no change, and those with a gap of over 6 eV were about 1.2 eV off. The work and the dipole are unchecked. About a fifth of the library was added after this comparison: most of its magnets, ordered alloys and semimetals, every crystal of over 24 atoms, and those with Pr, Nd or a noble gas.", "properties": {"valence offset": {"bar": "missed, with a mean error in a change of 0.92 eV, against a bar of 0.35 and 1.76 for predicting no change", "least_change_taken_as_resolved": "0.95 eV"}, "conduction offset": {"bar": "missed, with a mean error in a change of 0.70 eV, against a bar of 0.35 and 1.42 for predicting no change", "least_change_taken_as_resolved": "0.95 eV"}}}, "warnings": ["Nothing tests how far the two crystals would react in time, or whether this interface could be grown. Other faces, endings or oxygen contents can give very different values."], "substrate": {"formula": "ThOS", "space_group": "P4/nmm", "lattice_lengths_A": [3.967, 3.967, 6.753], "face": "(001)", "cells_in_the_ending": 1, "outer_planes_before_relaxing": "S, Th at 1.1 Å, O₂ at 2.4 Å", "on_the_relaxed_bare_face": "each element's outermost atom lies at a depth of 0.0 Å for S, 1.2 Å for Th and 2.5 Å for O", "hse06_gap_eV": 1.85, "r2scan_rvv10_gap_without_spin_orbit_coupling_eV": 1.46, "spin_orbit_coupling_included": true, "bare_ionisation_energy_eV": 6.83, "bare_electron_affinity_eV": 4.98}, "film": {"formula": "PbTiO3", "space_group": "Pm-3m", "lattice_lengths_A": [3.93, 3.93, 3.93], "face": "(100)", "cells_in_the_ending": 1, "outer_planes_before_relaxing": "TiO₂, PbO at 2.0 Å", "on_the_relaxed_bare_face": "each element's outermost atom lies at a depth of 0.0 Å for O, 0.1 Å for Ti and 1.8 Å for Pb", "note": "The lattice lengths are the unstrained crystal's, and the bare levels the strained film's.", "hse06_gap_eV": 2.71, "r2scan_rvv10_gap_without_spin_orbit_coupling_eV": 1.91, "spin_orbit_coupling_included": true, "bare_ionisation_energy_eV": 6.28, "bare_electron_affinity_eV": 3.58}, "fit": "1 cell of PbTiO₃(100) on 1 of ThOS(001), with [001] along [100], in 15.7 Å² and 49 atoms; the film is strained by +0.9% and +0.9% in the plane and −0.5% along its normal", "values": {"valence_offset_eV": 1.09, "conduction_offset_eV": 1.95, "work_of_separation_J_per_m2": 0.85, "shortest_distance_across_A": 2.62, "interface_dipole_eV": 0.55, "alignment": "staggered (type II), with the lower conduction edge in ThOS and the higher valence edge in PbTiO₃"}, "standard_errors": {}, "definitions": {"valence_offset_eV": "The film's valence edge less the substrate's.", "conduction_offset_eV": "The film's conduction edge less the substrate's.", "work_of_separation_J_per_m2": "The energy to part the interface into two relaxed slabs, with the film still strained.", "shortest_distance_across_A": "The shortest distance between an atom of the substrate and one of the film.", "interface_dipole_eV": "How far joining raises the film's levels against the substrate's, from where a common vacuum level puts them."}, "search": ["the learned potential PET-MAD, with D3's dispersion, relaxed 32 placings of 2 pairs of endings, and has a work of separation of 1.08 J/m² for this one", "ThOS ends, before relaxing and in one cell of its face, in S, Th at 1.1 Å, O₂ at 2.4 Å", "PbTiO₃ ends, before relaxing and in one cell of its face, in TiO₂, PbO at 2.0 Å"], "other_endings": ["in the same DFT with PbTiO₃ ending in PbO, TiO₂ at 2.0 Å, which ranks 0.46 J/m² behind: valence offset +1.46 eV, conduction offset +2.32 eV, dipole −0.05 eV and work of separation 0.40 J/m², with a bare ionisation energy of 5.32 eV for PbTiO₃ and Pb–S nearest across (its joined cell's furthest atom, of Pb, moved 0.36 Å; less sure, for charge in r²SCAN's own bands)"], "bonding": "shortest distance across 2.62 Å (Ti–S, the film's atom first); contacts within 1.17 times their covalent radii and 0.7 Å of both atoms' shortest: Ti–S 6.4 per nm² at 2.62 Å", "structure": {"cell_A": [[3.967, 0.0, 0.0], [0.0, 3.967, 0.0], [0.0, 0.0, 60.48]], "symbols": "S Th O O Th S S Th O O Th S S Th O O Th S S Th O O Th S Pb O Ti O O Pb O Ti O O Pb O Ti O O Pb O Ti O O Pb O Ti O O", "substrate_atoms": 24, "positions_from_the_learned_potential_A": [[1.98, 0.0, 7.69], [3.97, 1.98, 8.81], [0.0, 0.0, 10.14], [1.99, 1.98, 10.15], [1.98, 0.0, 11.49], [0.0, 1.98, 12.57], [1.98, 0.0, 14.45], [0.0, 1.98, 15.54], [0.0, 0.0, 16.89], [1.98, 1.98, 16.89], [1.98, 0.0, 18.24], [0.0, 1.98, 19.33], [1.98, 0.0, 21.2], [0.0, 1.98, 22.29], [0.0, 0.0, 23.64], [1.98, 1.98, 23.64], [1.98, 0.0, 24.99], [0.0, 1.98, 26.08], [1.98, 0.0, 27.95], [3.96, 1.98, 29.02], [0.0, 3.97, 30.38], [1.98, 1.98, 30.38], [1.98, 3.96, 31.7], [0.0, 1.98, 32.75], [2.4, 0.11, 52.77], [3.78, 2.0, 52.79], [0.1, 2.05, 50.93], [3.81, 0.02, 50.92], [1.9, 1.97, 50.89], [2.17, 0.09, 48.89], [3.84, 1.99, 48.92], [3.93, 2.01, 46.98], [3.93, 0.03, 46.98], [1.95, 2.01, 46.98], [1.95, 0.03, 45.02], [3.93, 2.01, 45.02], [3.93, 2.01, 43.07], [3.93, 0.03, 43.07], [1.95, 2.01, 43.07], [1.95, 0.03, 41.11], [3.93, 2.01, 41.11], [3.84, 2.11, 39.17], [0.01, 3.95, 39.2], [1.99, 1.96, 39.19], [1.8, 0.21, 37.08], [0.02, 1.95, 37.21], [3.81, 2.15, 35.34], [0.0, 3.95, 35.27], [1.99, 1.97, 35.27]], "relaxed_positions_A": [[1.98, 0.0, 7.69], [3.97, 1.98, 8.81], [0.0, 0.0, 10.14], [1.99, 1.98, 10.15], [1.98, 0.0, 11.49], [0.0, 1.98, 12.57], [1.98, 0.0, 14.45], [0.0, 1.98, 15.54], [0.0, 0.0, 16.89], [1.98, 1.98, 16.89], [1.98, 0.0, 18.24], [0.0, 1.98, 19.33], [1.98, 0.0, 21.2], [0.0, 1.98, 22.29], [0.0, 0.0, 23.64], [1.98, 1.98, 23.64], [1.98, 0.0, 24.99], [0.0, 1.98, 26.08], [1.98, 0.0, 27.95], [3.97, 1.98, 29.04], [0.0, 3.96, 30.38], [1.98, 1.98, 30.38], [1.98, 3.96, 31.74], [0.01, 1.98, 32.76], [2.38, 0.13, 52.79], [3.77, 2.02, 52.82], [0.09, 2.06, 50.96], [3.8, 0.03, 50.95], [1.89, 1.98, 50.92], [2.16, 0.1, 48.91], [3.82, 2.01, 48.95], [3.92, 2.03, 47.0], [3.92, 0.05, 47.0], [1.93, 2.03, 47.0], [1.93, 0.05, 45.05], [3.92, 2.03, 45.05], [3.92, 2.03, 43.09], [3.92, 0.05, 43.09], [1.93, 2.03, 43.09], [1.93, 0.05, 41.14], [3.92, 2.03, 41.14], [3.84, 2.12, 39.22], [-0.01, 3.97, 39.21], [1.97, 1.98, 39.2], [1.79, 0.21, 37.13], [0.02, 1.96, 37.23], [3.81, 2.15, 35.37], [-0.01, 3.96, 35.27], [1.98, 1.98, 35.28]], "largest_force_eV_per_A": 0.047}, "run_times": ["structure search with the learned potential PET-MAD and D3 (49 atoms): 210 s on 16 vCPUs (AMD EPYC).", "r²SCAN+rVV10 potentials and edges of a bulk crystal in our DFT code, 2 runs (5 to 6 atoms): 7 to 9 s each on 16 vCPUs (AMD EPYC, Intel Xeon).", "HSE06 band edges of a bulk crystal in our DFT code, 2 runs (5 to 6 atoms): 5 to 6 s each on 16 vCPUs (AMD EPYC).", "r²SCAN+rVV10 relaxation of a slab in our DFT code, 5 runs (24 to 49 atoms): 24 to 138 s each on 16 vCPUs (AMD EPYC, Intel Xeon).", "r²SCAN+rVV10 single point of a slab in our DFT code, 5 runs (24 to 49 atoms): 13 to 95 s each on 16 vCPUs (AMD EPYC, Intel Xeon)."]}